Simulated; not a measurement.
{"reaction": "MoH3Cl + AlH3 → MoH4 + AlH2Cl", "what": "Exchange of ligands in the gas: Cl on Mo changes places with H on the Al of AlH3.", "about": "One reaction of two uncharged molecules in the gas. The first is a precursor for atomic layer or chemical vapour deposition, a fragment of one or the product of its earlier exchanges, and the other a co-reactant, etchant, by-product or radical that it may meet. Such reactions run where doses overlap, and are only analogues of those on a surface. The reaction was listed by rule, so the same pair may react faster in another way, and its molecules may never have been made. Each is taken as a monomer, though some, such as BH3 and many of Al's, dimerise. Formulas show which atoms are joined, and no multiple bonds.", "method": {"program": "PySCF 2.15.1, in Gaussian basis sets with density fitting. Elements beyond Kr have scalar-relativistic core potentials, and lighter ones no relativity.", "search": "The learned potential OrbMol-v2 searched each molecule's shapes, conformers and spins. It sought the path from random guesses with the bonds half made, and by drawing the free molecules together, and followed each saddle down on both sides. Isomers of one complex are taken to interconvert freely.", "structures": "The lowest few forms of each molecule and the lowest path's saddles were relaxed in ωB97X-D3(BJ), in def2-TZVP with def2-SVP on C and H. So were that path's intermediates, and the reactants' complex and the deepest one where the potential binds them by over 34 kJ/mol, in one whole spin. That functional also gave the harmonic vibrations (by finite differences), the dipoles, the Mayer bond orders and the Hirshfeld charges, whose free atoms are spherical, spin-restricted Hartree–Fock ones.", "energies": "Single points on those structures in def2-TZVPD, with no counterpoise correction. ωB97M-V is the main method, and each molecule has the spin that is lowest in it. Open shells are unrestricted, and so is a singlet saddle, pair's complex or molecule with a partly filled d shell, where ωB97X-D3(BJ) finds that lower. Those states were tested for stability only in that functional, from which the others start. The d⁰ molecules of Cr, Ru and Os were tested too, unless a doubt says otherwise, but are taken as open shells only where all four functionals prefer that by 8 kJ/mol or more, since exact exchange favours it. Other singlet molecules are restricted and untested. r²SCAN has no exact exchange, and usually puts barriers too low. Spin–orbit coupling is left out, but for the levels of free O, OH and halogen atoms, which are from separate first-order PBE0 runs in our DFT code.", "CCSD(T)": "On restricted Hartree–Fock orbitals with a frozen core, in def2-TZVPP, plus MP2's change on going to def2-QZVPP. It isn't extrapolated to a complete basis. Transition metals' outer s and p shells, and the d shells of Ga to Br and In to I, are correlated in these valence bases with no counterpoise correction, which overbinds their saddles and complexes (by up to 26 kJ/mol, or 39%, in a few tests in MP2).", "thermal_terms": "Ideal gases at 1 bar, of rigid rotors with unscaled harmonic vibrations, each in one conformer. The entropy of modes under about 100 cm⁻¹ is damped by Grimme's formula. All the methods share these terms.", "rates": "Transition-state theory from the free reactants over each saddle, with Eckart's tunnelling. That is in series with their meeting, as hard spheres 5 Å across, and with the products' parting, by detailed balance with such a meeting (or for a single product, with its falling apart at kT/h). They're forward rates, in the limit of high pressure, with any complex in a steady state. An error of 10 kJ/mol changes one eightfold at 300 °C. The shared entropies' error can be tenfold too, and isn't in the spread."}, "known_errors": ["Against measurements on small molecules, ωB97M-V missed three of our five marks. Its reaction enthalpies are off by 7 kJ/mol on average (8%) in 27 cases with no transition metal, which passed, and by 20 (24%) in 14 with one, which missed. Its 16 rates of abstraction are off threefold on average, which passed. Its 12 other rates are off twentyfold, and their changes between like cases by 106%, which missed. The worst are its only two of transition metals: Ti(NMe2)4 with NH3 is ten million times too slow, for no known reason, and Fe(CO)4 with H2, which changes spin, 20,000 times too fast. Its 20 activation energies are off by 7 kJ/mol (42%), which missed. In that order CCSD(T), which lacks that Ti case, is off by 6%, 16%, elevenfold, eightfold and 21%. Four more cases have no calculated rate. Nearly all the rates are of silanes and germanes, and none is of Mo, W, Ru, Rh or Ir, nor of an exchange between centres, a silylation, an addition to an oxo or a transfer of O.", "In 47 random cases with a rate, most of them small, a separate search from other random starts gave one over ten times higher in 1 (2%), by 300,000 times, and over ten times lower in 2.", "DFT refines only the potential's lowest saddle for a stage, unless that fails. "], "molecules": {"MoH3Cl": {"spin": "triplet", "other_spins_over_it_kJ_mol": {"singlet, as one determinant that mixes spins (⟨S²⟩ is 1.00 in ωB97M-V), so the pure spin's gap can be twice this": {"ωB97M-V": 42.6, "PW6B95-D3(BJ)": 40.9, "PBE0-D3(BJ)": 44.8, "r²SCAN-D4": 52.2}}, "reacting_bonds": ["Mo–Cl 2.23 Å, order 1.09"], "charges_e": ["Mo +0.55"], "dipole_D": 1.0, "symmetry_number": 3}, "AlH3": {"spin": "singlet", "reacting_bonds": ["Al–H 1.59 Å, order 0.95"], "charges_e": ["Al +0.49"], "dipole_D": 0.0, "symmetry_number": 6}, "MoH4": {"spin": "triplet", "reacting_bonds": ["Mo–H 1.69 Å, order 0.98"], "charges_e": ["Mo +0.55"], "dipole_D": 0.0, "symmetry_number": 12}, "AlH2Cl": {"spin": "singlet", "reacting_bonds": ["Al–Cl 2.10 Å, order 1.18"], "charges_e": ["Al +0.52"], "dipole_D": 1.3, "symmetry_number": 2}}, "reaction_enthalpy_at_298_K_kJ_mol": {"ωB97M-V": -6.1, "PW6B95-D3(BJ)": -2.8, "PBE0-D3(BJ)": -4.4, "r²SCAN-D4": -5.3, "CCSD(T)": -1.6, "range": "4.5 kJ/mol, of values near zero", "signs": "too near zero to tell"}, "of_which_zero_point_kJ_mol": 1.7, "reaction_entropy_at_298_K_J_mol_K": -2.9, "ωB97M-V_reaction_free_energy_at_1_bar_kJ_mol": {"100 °C": -5.0, "200 °C": -4.7, "300 °C": -4.3, "400 °C": -3.9}, "paths": [{"whole_spin": "triplet", "tries": 64, "path": "The lowest found. A lower one may exist.", "stages": [{"no_barrier": "On the potential the free reactants can fall together into the products' complex with no barrier. ωB97X-D3(BJ) single points at 24 places on that approach, from +1 to -171 kJ/mol over those molecules in their lowest spins, show none over 4 kJ/mol, though one between two of them wouldn't show, and that functional and basis tend to bind more than ωB97M-V does."}], "lowest_complexes_found": [{"what": "the reactants' complex", "enthalpy_over_the_free_reactants_at_298_K_kJ_mol": {"ωB97M-V": -161.2, "PW6B95-D3(BJ)": -169.4, "PBE0-D3(BJ)": -177.2, "r²SCAN-D4": -169.4, "range": "16.0 kJ/mol, 9% of their mean size", "signs": "agree"}, "entropy_at_298_K_J_mol_K": -129.4, "parting": ["Mo–Cl 2.28 Å, order 1.00", "Al–H 1.75 Å, order 0.43"], "forming": ["Mo–H 1.80 Å, order 0.52", "Al–Cl 4.84 Å, order 0.00"], "other_bonds_between_the_two": ["Mo–Al 2.65 Å, order 0.55", "H–Al 1.79 Å, order 0.37"], "charge_on_the_first_reactants_atoms_e": 0.04, "spin_on_them": 1.92}]}], "rates": {"no_saddle": "The methods enter only by the reaction's free energy, so their agreement says nothing of the rate's error.", "°C": [100, 200, 300, 400], "log10_rate_constant_cm3_per_molecule_and_s": {"ωB97M-V": [-9.4, -9.4, -9.4, -9.4], "PW6B95-D3(BJ)": [-9.6, -9.6, -9.6, -9.6], "PBE0-D3(BJ)": [-9.5, -9.5, -9.5, -9.5], "r²SCAN-D4": [-9.5, -9.5, -9.5, -9.5], "CCSD(T)": [-9.7, -9.6, -9.6, -9.6], "range": [0.3, 0.2, 0.2, 0.2]}, "ωB97M-V_log10_chance_per_collision": [-0.1, -0.1, -0.2, -0.2], "ωB97M-V_limited_at_300_°C_by": "the reactants' meeting, so this is only a ceiling, and the need to line up can make the real rate far lower"}, "doubts": ["Some of these results are doubtful; see the notes after them."], "notes_on_the_results": {"doubts": ["At 100 °C and 1 bar a complex's free energy in ωB97M-V is 107 kJ/mol under both the free reactants' and the products'. So once collisions have cooled it the pair can be held there, and the products may come far more slowly than this rate, which counts only free reactants."]}, "run_times": ["search over shapes, conformers and spins, with the learned potential OrbMol-v2, 4 runs (4 to 5 atoms): 13 to 19 s each on 4 vCPUs (AMD EPYC, Intel Xeon).", "ωB97X-D3(BJ) relaxations and vibrations, and single points in four functionals, in PySCF, 2 runs (5 atoms): 248 to 514 s each on 16 vCPUs (AMD EPYC).", "ωB97X-D3(BJ) relaxations and vibrations, and single points in four functionals, in PySCF, 2 runs (4 atoms): 15 to 25 s each on 4 vCPUs (AMD EPYC).", "search for a reaction's path, with the learned potential OrbMol-v2 (9 atoms): 107 s on 16 vCPUs (Intel Xeon).", "ωB97X-D3(BJ) single points along a path, in PySCF (9 atoms): 404 s on 8 vCPUs (AMD EPYC).", "ωB97X-D3(BJ) relaxation of a complex, its vibrations, and single points in four functionals, in PySCF (9 atoms): 358 s on 8 vCPUs (AMD EPYC).", "CCSD(T) in a triple-zeta basis, and MP2 in that and a quadruple-zeta one, in PySCF, 4 runs (4 to 5 atoms): 7 to 360 s each on 4 vCPUs (AMD EPYC)."]}